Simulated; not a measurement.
{"material": "I4/mmm Pt₂Si(100) on F-43m CdSe(100)", "family": "metals on semiconductors and insulators", "design": {"substrate": "CdSe F-43m", "film": "Pt2Si", "fit": 1}, "method": "One abrupt interface between two stoichiometric slabs in vacuum, at 0 K, with the film strained to the substrate. Indices are on the axes of each space group's standard setting. Each crystal was relaxed beforehand in r²SCAN+rVV10 in VASP. The learned potential PET-MAD ranked its faces and endings, and with D3 chose the arrangement, and but for magnetic metals and some other magnets set the film's thinning and inner displacements and each slab's far face, which DFT holds as they are. r²SCAN+rVV10 in our DFT code (PAW, 480 eV, dipole correction) relaxed up to 6 Å on each side of the interface, and the same atoms of each slab alone, for up to three pairs of endings. The values are those of the pair with the highest work of separation less the cost of its two cuts, which is the potential's less what the bare slabs gain in DFT. Band edges are those of the unstrained bulk crystals in HSE06, plus any spin–orbit shift from r²SCAN in VASP, lined up by the atoms' potentials in each slab's middle, and followed to the interface along any field there.", "check_against_measurements": {"summary": "The barriers were compared with published measurements on 249 pairs, whatever face was measured and with a pair's two barriers related by its measured gap, and were 0.45 eV off for electrons and 0.53 for holes (root mean square), with the largest misses on wide gaps. Their differences between two substrates under one metal beat predicting none, though for electrons only narrowly without the gaps of over 5 eV, but those between two metals on one substrate didn't: they were 0.44 eV off against 0.38, though 70% of those measured at 0.2 eV or more had the right sign. The works were compared with those of 62 pairs, mostly from liquid drops on ceramics or glass and then raised by 28% (the median by which the solid metals' calculated surface energies exceed their liquids' measured surface tensions), and were 0.76 J/m² too high on average, most of all on nitrides, SiC and diamond, and their differences were worse than predicting none (1.04 against 0.54 J/m²). The dipole is unchecked. Where two metals' barriers were calculated to differ by 0.65 eV or more, the measured difference was typically a third of that, so a ranking of metals is the calculation's, and may not hold in real contacts. The 25 electron barriers that were calculated at 0.6 eV or less, with 1.5 eV or more for holes, were 0.5 eV too low on average. About a fifth of the library was added after this comparison: most of its magnets, ordered alloys and semimetals, every crystal of over 24 atoms, and those with Pr, Nd or a noble gas. Eleven electron barriers with those metals, seven of them Cr's, were then 0.77 eV off, or 0.43 without Cr on BN, which was 2.2 eV too low. Three more were stopped unfinished.", "properties": {"electron barrier": {"bar": "missed, with an error in a change of substrate of 0.63 eV, against a bar of 0.40 and 1.31 for predicting no change", "least_change_taken_as_resolved": "0.65 eV"}, "hole barrier": {"bar": "missed, with an error in a change of substrate of 0.80 eV, against a bar of 0.40 and 1.71 for predicting no change", "least_change_taken_as_resolved": "0.8 eV"}}, "failed": {"a barrier's change between two metals on one substrate": "an error of 0.44 eV, against a bar of 0.40 and 0.38 for predicting no change", "work of separation": "an error in a change of 1.04 J/m², against a bar of 0.45 and 0.54 for predicting no change"}}, "known_limit": "Against measurements of liquid metals on crystals with a gap, this method's works of separation did worse than predicting no change. They are those of ideal, clean faces, and can be many times the measured ones, above all on diamond, SiC and nitrides. Our DFT code often warns that a k-mesh, which is shifted off Γ, lacks the crystal's symmetry. For 107 bulk crystals with that warning, the HSE06 gaps were within 0.1 eV of VASP's. Its effect on the slabs is untested.", "warnings": ["Nothing tests how far the two crystals would react in time, or whether this interface could be grown. Other faces, endings or oxygen contents can give very different values."], "caution": "Some of these results are doubtful; see the notes after them.", "substrate": {"formula": "CdSe", "space_group": "F-43m", "lattice_lengths_A": [6.111, 6.111, 6.111], "face": "(100)", "cells_in_the_ending": 2, "outer_planes_before_relaxing": "Se, Cd₂ at 1.5 Å", "on_the_relaxed_bare_face": "each element's outermost atom lies at a depth of 0.0 Å for Se and 1.9 Å for Cd", "hse06_gap_eV": 1.39, "r2scan_rvv10_gap_without_spin_orbit_coupling_eV": 1.01, "spin_orbit_coupling_included": true, "bare_ionisation_energy_eV": 7.13, "bare_electron_affinity_eV": 5.74}, "film": {"formula": "Pt2Si", "space_group": "I4/mmm", "lattice_lengths_A": [3.938, 3.938, 5.954], "face": "(100)", "cells_in_the_ending": 1, "outer_planes_before_relaxing": "Pt₂Si, Pt₂Si at 2.0 Å", "on_the_relaxed_bare_face": "each element's outermost atom lies at a depth of 0.0 Å for Si and 0.1 Å for Pt", "note": "The lattice lengths are the unstrained crystal's, and the bare levels the strained film's.", "bare_work_function_eV": 5.4}, "fit": "3 cells of Pt₂Si(100) on 4 of CdSe(100), with [001] along [001], in 74.7 Å² and 118 atoms; the film is strained by +3.5% and +2.6% in the plane and −3.9% along its normal", "values": {"electron_barrier_eV": 0.39, "hole_barrier_eV": 1.0, "work_of_separation_J_per_m2": 1.43, "shortest_distance_across_A": 2.44, "interface_dipole_eV": -0.73}, "standard_errors": {"work_of_separation_J_per_m2": 0.18, "electron_barrier_eV": 0.12, "hole_barrier_eV": 0.12, "interface_dipole_eV": 0.77, "shortest_distance_across_A": 0.06}, "definitions": {"electron_barrier_eV": "The substrate's conduction edge less the Fermi level.", "hole_barrier_eV": "The Fermi level less the substrate's valence edge.", "work_of_separation_J_per_m2": "The energy to part the interface into two relaxed slabs, with the film still strained.", "shortest_distance_across_A": "The shortest distance between an atom of the substrate and one of the film.", "interface_dipole_eV": "How far joining raises the film's levels against the substrate's, from where a common vacuum level puts them.", "standard_errors": "Rough allowances for tied endings, a field in a slab, charge in r²SCAN's bands or a semimetal's gap on the k-mesh. They aren't statistical, and leave out the method's own error."}, "search": ["the learned potential PET-MAD, with D3's dispersion, relaxed 32 placings of 2 pairs of endings, and has a work of separation of 1.44 J/m² for this one", "CdSe(100) is made neutral by a partly filled outer plane, and ends, before relaxing and in 2 cells of its face, in Se, Cd₂ at 1.5 Å", "Pt₂Si ends, before relaxing and in one cell of its face, in Pt₂Si, Pt₂Si at 2.0 Å"], "other_endings": ["in the same DFT with CdSe ending in Cd, Se₂ at 1.5 Å, which ranks 0.08 J/m² behind: electron barrier 0.15 eV, hole barrier 1.24 eV, dipole +0.81 eV and work of separation 1.06 J/m², with a bare ionisation energy of 5.83 eV for CdSe and Pt–Se nearest across (its joined cell's furthest atom, of Cd, moved 0.80 Å; less sure, for charge in r²SCAN's own bands and a rearranged bare slab)", "another pair of endings ties with the first, in this ranking or in the potential's alone, so its values could have come first"], "bonding": "shortest distance across 2.44 Å (Si–Se, the film's atom first); contacts within 1.17 times their covalent radii and 0.7 Å of both atoms' shortest: Si–Se 1.3 per nm² at 2.44 Å, Pt–Se 5.4 per nm² at 2.48–2.59 Å, Pt–Cd 9.4 per nm² at 2.71–3.08 Å", "structure": {"cell_A": [[4.321, 4.321, 0.0], [-8.642, 8.642, 0.0], [0.0, 0.0, 50.4]], "symbols": "Se Cd Cd Se Se Cd Cd Se Se Cd Cd Se Se Cd Cd Se Se Cd Cd Se Se Cd Cd Se Se Cd Cd Se Se Cd Cd Se Se Cd Cd Se Se Cd Cd Se Se Cd Cd Se Se Cd Cd Se Se Cd Cd Se Se Cd Cd Se Se Cd Cd Se Se Cd Cd Se Pt Pt Si Pt Pt Si Pt Pt Si Pt Pt Si Pt Pt Si Pt Pt Si Pt Pt Si Pt Pt Si Pt Pt Si Pt Pt Si Pt Pt Si Pt Pt Si Pt Pt Si Pt Pt Si Pt Pt Si Pt Pt Si Pt Pt Si Pt Pt Si", "substrate_atoms": 64, "positions_from_the_learned_potential_A": [[2.14, 4.31, 7.68], [-2.17, 7.0, 9.56], [2.16, 5.97, 9.55], [-0.01, 2.16, 11.02], [-0.0, 6.48, 11.01], [-4.3, 4.32, 12.56], [-0.02, 4.33, 12.56], [2.16, 4.32, 14.08], [-2.16, 4.32, 14.08], [2.16, 2.16, 15.61], [-2.16, 2.16, 15.61], [-0.0, 2.16, 17.13], [0.0, 6.48, 17.13], [-8.64, 8.64, 18.66], [0.0, 4.32, 18.66], [2.16, 4.32, 20.19], [-2.16, 4.32, 20.19], [-2.16, 6.48, 21.72], [-2.16, 2.16, 21.72], [0.0, 2.16, 23.24], [0.0, 6.48, 23.24], [-8.64, 8.64, 24.77], [0.0, 4.32, 24.77], [2.16, 4.32, 26.3], [-2.16, 4.32, 26.3], [2.1, 2.13, 27.73], [-2.13, 2.19, 27.83], [0.06, 2.24, 29.35], [0.06, 6.64, 29.41], [-0.41, 0.43, 31.26], [0.87, 4.46, 30.68], [-1.7, 3.76, 31.81], [-2.18, 8.63, 7.68], [2.16, 2.68, 9.56], [-2.16, 10.29, 9.55], [-4.33, 6.48, 11.02], [-4.32, 10.8, 11.01], [-8.62, 8.64, 12.56], [-4.34, 8.65, 12.56], [-2.16, 8.64, 14.08], [-6.48, 8.64, 14.08], [-2.16, 6.48, 15.61], [-6.48, 6.48, 15.61], [-4.32, 6.48, 17.13], [-4.32, 10.8, 17.13], [-4.32, 4.32, 18.66], [-4.32, 8.64, 18.66], [-2.16, 8.64, 20.19], [-6.48, 8.64, 20.19], [-6.48, 10.8, 21.72], [-6.48, 6.48, 21.72], [-4.32, 6.48, 23.24], [-4.32, 10.8, 23.24], [-4.32, 4.32, 24.77], [-4.32, 8.64, 24.77], [-2.16, 8.64, 26.3], [-6.48, 8.64, 26.3], [-2.1, 6.46, 27.86], [-2.19, 10.8, 27.88], [-4.29, 6.49, 29.4], [-4.46, 10.9, 29.26], [-0.24, 8.81, 31.13], [-4.52, 8.79, 30.77], [-7.03, 7.4, 31.54], [-4.99, 11.91, 42.65], [-7.38, 9.53, 42.65], [-1.15, 1.36, 42.72], [-0.02, 2.49, 40.82], [2.05, 4.55, 40.82], [-6.19, 10.72, 40.95], [-5.09, 11.81, 38.97], [-7.29, 9.62, 38.97], [-1.15, 1.36, 38.97], [-0.05, 2.44, 37.08], [2.08, 4.56, 37.09], [-6.19, 10.71, 37.08], [-5.06, 11.84, 35.2], [-7.32, 9.61, 35.2], [-1.17, 1.31, 35.12], [-0.06, 2.42, 33.33], [1.99, 4.44, 33.2], [-6.19, 10.74, 33.37], [0.77, 6.15, 42.65], [-1.62, 3.76, 42.65], [-4.03, 4.24, 42.72], [-2.9, 5.37, 40.82], [-0.84, 7.43, 40.82], [-0.43, 4.96, 40.95], [0.67, 6.05, 38.97], [-1.52, 3.86, 38.97], [-4.03, 4.24, 38.97], [-2.92, 5.34, 37.09], [-0.81, 7.45, 37.08], [-0.42, 4.95, 37.09], [0.73, 6.07, 35.23], [-1.52, 3.86, 35.24], [-4.04, 4.23, 35.16], [-2.95, 5.36, 33.32], [-0.91, 7.39, 33.37], [-0.36, 5.05, 33.36], [-2.11, 9.03, 42.65], [-4.5, 6.65, 42.65], [-6.91, 7.12, 42.72], [-5.78, 8.25, 40.82], [-3.72, 10.31, 40.82], [-3.31, 7.84, 40.95], [-2.21, 8.93, 38.97], [-4.4, 6.74, 38.97], [-6.91, 7.12, 38.97], [-5.82, 8.21, 37.06], [-3.69, 10.36, 37.09], [-3.32, 7.84, 37.09], [-2.2, 8.99, 35.26], [-4.41, 6.71, 35.21], [-6.89, 7.13, 35.1], [-5.64, 8.38, 33.35], [-3.7, 10.26, 33.28], [-3.26, 7.81, 33.37]], "relaxed_positions_A": [[2.14, 4.31, 7.68], [-2.17, 7.0, 9.56], [2.16, 5.97, 9.55], [-0.01, 2.16, 11.02], [-0.0, 6.48, 11.01], [-4.3, 4.32, 12.56], [-0.02, 4.33, 12.56], [2.16, 4.32, 14.08], [-2.16, 4.32, 14.08], [2.16, 2.16, 15.61], [-2.16, 2.16, 15.61], [0.0, 2.16, 17.13], [0.0, 6.48, 17.13], [-8.64, 8.64, 18.66], [0.0, 4.32, 18.66], [2.16, 4.32, 20.19], [-2.16, 4.32, 20.19], [-2.16, 6.48, 21.72], [-2.16, 2.16, 21.72], [0.0, 2.16, 23.24], [0.0, 6.48, 23.24], [-8.64, 8.64, 24.77], [0.0, 4.32, 24.77], [2.16, 4.32, 26.3], [-2.16, 4.32, 26.3], [2.14, 2.13, 27.73], [-2.14, 2.19, 27.83], [0.07, 2.24, 29.31], [0.06, 6.63, 29.41], [-0.44, 0.52, 31.3], [0.85, 4.44, 30.7], [-1.7, 3.76, 31.82], [-2.18, 8.63, 7.68], [2.16, 2.68, 9.56], [-2.16, 10.29, 9.55], [-4.33, 6.48, 11.02], [-4.32, 10.8, 11.01], [-8.62, 8.64, 12.56], [-4.34, 8.65, 12.56], [-2.16, 8.64, 14.08], [-6.48, 8.64, 14.08], [-2.16, 6.48, 15.61], [-6.48, 6.48, 15.61], [-4.32, 6.48, 17.13], [-4.32, 10.8, 17.13], [-4.32, 4.32, 18.66], [-4.32, 8.64, 18.66], [-2.16, 8.64, 20.19], [-6.48, 8.64, 20.19], [-6.48, 10.8, 21.72], [-6.48, 6.48, 21.72], [-4.32, 6.48, 23.24], [-4.32, 10.8, 23.24], [-4.32, 4.32, 24.77], [-4.32, 8.64, 24.77], [-2.16, 8.64, 26.3], [-6.48, 8.64, 26.3], [-2.11, 6.46, 27.86], [-2.17, 10.79, 27.86], [-4.3, 6.45, 29.41], [-4.42, 10.85, 29.28], [-0.24, 8.76, 31.15], [-4.51, 8.73, 30.78], [-7.06, 7.49, 31.57], [-5.0, 11.93, 42.68], [-7.39, 9.55, 42.68], [-1.16, 1.38, 42.75], [-0.03, 2.51, 40.86], [2.04, 4.57, 40.85], [-6.2, 10.74, 40.98], [-5.1, 11.84, 39.0], [-7.3, 9.64, 39.0], [-1.16, 1.38, 39.01], [-0.07, 2.45, 37.1], [2.07, 4.58, 37.12], [-6.2, 10.73, 37.11], [-5.08, 11.86, 35.23], [-7.32, 9.64, 35.22], [-1.18, 1.33, 35.15], [-0.07, 2.46, 33.36], [1.97, 4.47, 33.24], [-6.19, 10.78, 33.38], [0.76, 6.17, 42.68], [-1.63, 3.79, 42.68], [-4.04, 4.26, 42.75], [-2.91, 5.39, 40.86], [-0.85, 7.45, 40.85], [-0.44, 4.98, 40.98], [0.66, 6.08, 39.0], [-1.53, 3.88, 39.0], [-4.04, 4.26, 39.01], [-2.95, 5.36, 37.11], [-0.81, 7.48, 37.1], [-0.43, 4.98, 37.12], [0.73, 6.1, 35.26], [-1.53, 3.89, 35.27], [-4.05, 4.25, 35.17], [-2.95, 5.37, 33.33], [-0.92, 7.4, 33.39], [-0.38, 5.07, 33.41], [-2.12, 9.05, 42.68], [-4.51, 6.67, 42.68], [-6.92, 7.14, 42.75], [-5.79, 8.27, 40.86], [-3.73, 10.33, 40.85], [-3.32, 7.86, 40.98], [-2.22, 8.96, 39.0], [-4.42, 6.76, 39.0], [-6.92, 7.14, 39.01], [-5.83, 8.23, 37.08], [-3.69, 10.38, 37.12], [-3.33, 7.86, 37.12], [-2.21, 9.0, 35.27], [-4.4, 6.74, 35.21], [-6.9, 7.16, 35.12], [-5.63, 8.43, 33.36], [-3.68, 10.31, 33.3], [-3.25, 7.85, 33.36]], "largest_force_eV_per_A": 0.018}, "notes_on_the_results": {"warnings": ["CdSe's bare levels, and so the dipole, are those of its partly filled plane, and may be far from a real surface's. So may the line-up, where the crystals hardly bond.", "The joined cell has rearranged, moving an atom of Se in CdSe by 1.5 Å, and another search could end elsewhere."]}, "run_times": ["structure search with the learned potential PET-MAD and D3 (118 atoms): 178 s on 16 vCPUs (AMD EPYC).", "r²SCAN+rVV10 potentials and edges of a bulk crystal in our DFT code (2 atoms): 6 s on 16 vCPUs (Intel Xeon).", "HSE06 band edges of a bulk crystal in our DFT code (2 atoms): 11 s on 16 vCPUs (Intel Xeon).", "r²SCAN+rVV10 relaxation of a slab in our DFT code, 5 runs (54 to 118 atoms): 45 to 638 s each on 16 vCPUs (AMD EPYC, Intel Xeon).", "r²SCAN+rVV10 single point of a slab in our DFT code (118 atoms): 281 s on 60 vCPUs (AMD EPYC).", "r²SCAN+rVV10 single point of a slab in our DFT code, 4 runs (54 to 118 atoms): 48 to 372 s each on 16 vCPUs (AMD EPYC)."]}